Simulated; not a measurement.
{"series": "The size of Tc on a site of Ga in crystals with a gap, at the charge +2", "what_changes": "the host", "about": "These values are gathered from the members' own records, and the series may have further members that aren't given here. A pair of members is compared in the methods that have both. The methods disagree on it if two put it in opposite orders, each by more than any stated margin, and it's otherwise too close to tell if one is within that margin. Signs are counted likewise. A percentage is null where the mean size is within the margin. Agreement between methods doesn't show that they're right.", "quantities": [{"quantity": "the relaxation volume with the Fermi level tied to the conduction band's edge, in Å³", "methods_and_checks": ["Plane-wave PAW DFT, from supercells' stresses, with each method on its own lattice. Against measurements, and as a share of their mean size, HSE06 missed the volumes of 12 dopants in Si, Ge, GaAs and diamond by 20% on average, the pressure shifts of 16 levels in Si, Ge, GaAs and InP by 19%, and the traceless dipoles of 6 defects in Si and diamond by 26%, with every clear sign right. Most of those levels' shifts are largely the band's own. No other host was checked, and so no oxide or nitride."], "members": [{"member": "crystalline InGaZnO4 with Ga and Zn ordered", "HSE06": 17.3, "DD-r²SCAN": 17.0, "r²SCAN": 16.7}, {"member": "wurtzite GaN", "HSE06": 16.9, "DD-r²SCAN": 16.7, "r²SCAN": 16.7}, {"member": "β-Ga2O3", "HSE06": 18.1, "DD-r²SCAN": 17.8, "r²SCAN": 17.8}], "agreement": {"margin": 0.7, "all methods": {"on_each_member's_sign": {"agree": 3, "disagree": 0}, "on_each_pair's_order": {"agree": 2, "disagree": 0, "too_close_to_tell": 1}}, "DD-r²SCAN against HSE06": {"on_each_member's_sign": {"agree": 3, "disagree": 0}, "on_each_pair's_order": {"agree": 2, "disagree": 0, "too_close_to_tell": 1}, "mean_difference": -0.267, "mean_absolute_difference_as_percent_of_the_mean_size": 1.5, "mean_absolute_difference_in_changes_between_members_as_percent_of_their_mean_size": 8.3}, "r²SCAN against HSE06": {"on_each_member's_sign": {"agree": 3, "disagree": 0}, "on_each_pair's_order": {"agree": 2, "disagree": 0, "too_close_to_tell": 1}, "mean_difference": -0.367, "mean_absolute_difference_as_percent_of_the_mean_size": 2.1, "mean_absolute_difference_in_changes_between_members_as_percent_of_their_mean_size": 33.3}}}]}